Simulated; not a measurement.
{"property": "wetting of a surface by a metal: the energies of its first pseudomorphic layers", "metal": "Pt", "substrate": "Nb(110)", "series": ["Whole layers on Nb(110), by the metal", "Whole layers of Pt, by the substrate"], "slab": "The slab was cut from the bulk crystal, and its lowest 2 atoms are held. Its cell has 8 atoms.", "method": "Plane-wave PAW DFT, with a dipole correction, a 17×15 k-mesh and 0.15 eV of Gaussian smearing, from which the energies are extrapolated to none. r²SCAN+rVV10 (cutoff 570 eV) chose the structures. PBEsol (420 eV), rev-vdW-DF2 (420 eV) and RPBE (420 eV) relaxed those again wherever they give a value, with no wider search. Each of these has its own lattice constant. In the DFT code each final energy had a search for lower electronic states with collinear spins, which doesn't try every magnetic order. There is no spin–orbit, zero-point or thermal term, and no vibrations were calculated. The free atom is in each method's lowest state, which needn't be the real atom's.", "search": "Each layer has one atom in the face's smallest cell. It was relaxed from each deep hollow of the best stack so far. Each method then relaxed the best again from a shifted start with no symmetry, while the other places may be saddles. The buried layer began as the first, with its atom and the substrate's top one swapped. The face's smallest cell allows nothing with a longer period, such as a slightly denser or looser layer, a dislocation, a ripple, or an alloy or antiferromagnetic order within a layer, any of which could lie lower. The clean face is unreconstructed too, which favours wetting where the real one reconstructs.", "definitions": "A layer's energy is the best stack's with it less the best without it, for each atom, over the unstrained bulk metal. If the first is negative, a whole layer is lower than large islands on this bare surface, so the metal wets it in equilibrium. If it's positive, this pseudomorphic layer alone doesn't wet.", "known_errors": "This method missed our own mark against measurements. In r²SCAN+rVV10 the first layer's sign gave the observed growth in 29 of 35 pairs, and wrongly said 'wets' in 1 and 'does not wet' in 5, while guessing that metals alone are wetted gets 29. Most of the latter misses are cobalt's. Real growth needn't be in equilibrium, and no nitride or carbide was among those pairs. On twelve of their own faces, metals' layers, which should be zero, were within 0.04 eV of it (about 1% of their cohesive energies). The smallest cell can hold a layer that isn't stable. Growing a stack layer by layer can miss a lower one. ", "doubts": ["Some of these results are doubtful; see the notes after them."], "layers'_energies_over_the_bulk_metal_eV": {"layer 1": {"r²SCAN+rVV10": -1.09, "PBEsol": -1.02, "rev-vdW-DF2": -1.07, "RPBE": -1.15}, "layer 2": {"r²SCAN+rVV10": 0.43, "PBEsol": 0.4, "rev-vdW-DF2": 0.37, "RPBE": 0.36}, "layer 3": {"r²SCAN+rVV10": 0.21, "PBEsol": 0.2, "rev-vdW-DF2": 0.19, "RPBE": 0.18}}, "agreement_on_the_sign": {"layer 1": "all 4 methods agree", "layer 2": "all 4 methods agree", "layer 3": "all 4 methods agree"}, "first_layer's_change_of_the_surface_energy_J_per_m2": {"r²SCAN+rVV10": -2.28, "PBEsol": -2.17, "rev-vdW-DF2": -2.25, "RPBE": -2.35}, "first_layer's_binding_against_free_atoms_eV": {"r²SCAN+rVV10": 7.2, "PBEsol": 7.44, "rev-vdW-DF2": 6.98, "RPBE": 5.98}, "first_layer_buried_under_the_substrate's_top_layer_over_lying_on_it_eV": {"r²SCAN+rVV10": 0.43, "PBEsol": 0.42, "rev-vdW-DF2": 0.45, "RPBE": 0.55}, "free_atom's_unpaired_electrons": {"r²SCAN+rVV10": 2.0, "PBEsol": 2.0, "rev-vdW-DF2": 2.0, "RPBE": 2.0}, "bulk_metal_cohesive_energy_eV": {"r²SCAN+rVV10": 6.11, "PBEsol": 6.41, "rev-vdW-DF2": 5.9, "RPBE": 4.83}, "in_r²SCAN+rVV10": {"surface_cell_ang": [[2.852, 0.0], [1.902, 2.689]], "bulk_metal": "fcc, with a = 3.926 Å", "principal_strains_of_the_layers_percent": {"against its own fcc (111)": [18.7, -3.1], "against bcc (110) at the same volume per atom": [5.7, 5.7]}, "clean_slab": {"work_function_eV": 4.68}, "with 1 layer": {"neighbours_beneath_from_the_first_layer_up": ["2 Nb at 2.68 Å and 1 Nb at 2.78 Å"], "bader_charges_from_the_first_layer_up_e": [-0.58], "Hirshfeld_moments_from_the_first_layer_up_muB": [0.0], "top_layer's_d_band_centre_within_-10_to_8_eV_of_the_Fermi_level_eV": -2.56, "work_function_eV": 4.56, "atoms_ang": ["Nb 0.000 0.000 2.000", "Nb 0.951 1.345 4.329", "Nb 0.000 0.000 6.650", "Nb 0.952 1.348 8.976", "Nb 0.004 0.006 11.298", "Nb 0.960 1.350 13.640", "Nb 0.019 -0.001 15.944", "Nb 0.961 1.348 18.288", "Pt 2.291 2.423 20.354"]}, "with 2 layers": {"neighbours_beneath_from_the_first_layer_up": ["2 Nb at 2.66 Å and 1 Nb at 3.02 Å", "3 Pt at 2.76 Å"], "bader_charges_from_the_first_layer_up_e": [-0.47, -0.11], "Hirshfeld_moments_from_the_first_layer_up_muB": [0.0, 0.0], "top_layer's_d_band_centre_within_-10_to_8_eV_of_the_Fermi_level_eV": -1.86, "work_function_eV": 5.81, "atoms_ang": ["Nb 0.000 0.000 2.000", "Nb 0.951 1.345 4.329", "Nb -0.002 0.001 6.650", "Nb 0.947 1.348 8.977", "Nb -0.005 0.005 11.303", "Nb 0.948 1.349 13.640", "Nb 0.004 0.000 15.956", "Nb 0.959 1.341 18.261", "Pt 2.028 2.602 20.340", "Pt 2.501 4.286 22.482"]}, "with 3 layers": {"neighbours_beneath_from_the_first_layer_up": ["1 Nb at 2.69 Å, 1 Nb at 2.70 Å and 1 Nb at 2.93 Å", "1 Pt at 2.72 Å and 2 Pt at 2.77 Å", "2 Pt at 2.68 Å and 1 Pt at 2.74 Å"], "bader_charges_from_the_first_layer_up_e": [-0.52, 0.02, -0.06], "Hirshfeld_moments_from_the_first_layer_up_muB": [0.06, 0.23, 0.26], "top_layer's_d_band_centre_within_-10_to_8_eV_of_the_Fermi_level_eV": -2.09, "work_function_eV": 5.67, "atoms_ang": ["Nb 0.000 0.000 2.000", "Nb 0.951 1.345 4.329", "Nb -0.002 0.000 6.649", "Nb 0.946 1.346 8.976", "Nb -0.008 0.002 11.298", "Nb 0.946 1.345 13.639", "Nb 0.010 -0.011 15.952", "Nb 0.972 1.326 18.266", "Pt 2.161 2.502 20.379", "Pt 2.584 4.217 22.516", "Pt 5.967 5.858 24.566"]}, "with the buried layer": {"top_atoms_ang": ["Nb 0.933 1.359 13.622", "Nb -0.026 0.020 15.926", "Pt 0.694 1.528 18.109", "Nb 2.000 2.622 20.251"]}}, "notes_on_the_results": {"doubts": ["The program questioned the state or energy of the free atom in PBEsol (fractionally_occupied_shell) and the free atom in rev-vdW-DF2 (fractionally_occupied_shell)."]}, "run_times": ["r²SCAN+rVV10 relaxation of a bulk metal in the DFT code, 2 runs (1 atoms): 10 s each on 8 vCPUs (AMD EPYC).", "r²SCAN+rVV10 relaxation of a clean slab (8 atoms): 112 s on 16 vCPUs (AMD EPYC).", "r²SCAN+rVV10 relaxation of whole layers, with the search for lower states, in the DFT code, 10 runs (9 to 11 atoms): 455 to 3,052 s each on 8 vCPUs (AMD EPYC, Intel Xeon).", "r²SCAN+rVV10 relaxation of whole layers from a shifted start, with no symmetry, in the DFT code, 4 runs (9 to 11 atoms): 113 to 665 s each on 8 vCPUs (AMD EPYC, Intel Xeon).", "PBEsol relaxation of a bulk metal in the DFT code, 2 runs (1 atoms): 7 to 8 s each on 8 vCPUs (AMD EPYC).", "PBEsol relaxation of a clean slab (8 atoms): 14 s on 16 vCPUs (AMD EPYC).", "PBEsol relaxation of whole layers, with the search for lower states, in the DFT code, 4 runs (9 to 11 atoms): 138 to 449 s each on 8 vCPUs (AMD EPYC).", "PBEsol relaxation of whole layers from a shifted start, with no symmetry, in the DFT code, 4 runs (9 to 11 atoms): 65 to 183 s each on 8 vCPUs (AMD EPYC).", "rev-vdW-DF2 relaxation of a bulk metal in the DFT code, 2 runs (1 atoms): 9 s each on 8 vCPUs (AMD EPYC).", "rev-vdW-DF2 relaxation of a clean slab (8 atoms): 19 s on 16 vCPUs (AMD EPYC).", "rev-vdW-DF2 relaxation of whole layers, with the search for lower states, in the DFT code, 4 runs (9 to 11 atoms): 110 to 345 s each on 8 vCPUs (AMD EPYC).", "rev-vdW-DF2 relaxation of whole layers from a shifted start, with no symmetry, in the DFT code, 4 runs (9 to 11 atoms): 49 to 190 s each on 8 vCPUs (AMD EPYC).", "RPBE relaxation of a bulk metal in the DFT code, 2 runs (1 atoms): 8 s each on 8 vCPUs (AMD EPYC).", "RPBE relaxation of a clean slab (8 atoms): 16 s on 16 vCPUs (AMD EPYC).", "RPBE relaxation of whole layers, with the search for lower states, in the DFT code, 4 runs (9 to 11 atoms): 137 to 291 s each on 8 vCPUs (AMD EPYC).", "RPBE relaxation of whole layers from a shifted start, with no symmetry, in the DFT code, 4 runs (9 to 11 atoms): 52 to 108 s each on 8 vCPUs (AMD EPYC).", "r²SCAN+rVV10 single point of a clean slab, with the search for lower states, in the DFT code (8 atoms): 173 s on 16 vCPUs (AMD EPYC).", "r²SCAN+rVV10 states of a free atom in the DFT code (1 atoms): 323 s on 8 vCPUs (AMD EPYC).", "PBEsol single point of a clean slab, with the search for lower states, in the DFT code (8 atoms): 44 s on 16 vCPUs (AMD EPYC).", "PBEsol states of a free atom in the DFT code (1 atoms): 16 s on 8 vCPUs (AMD EPYC).", "rev-vdW-DF2 single point of a clean slab, with the search for lower states, in the DFT code (8 atoms): 45 s on 16 vCPUs (AMD EPYC).", "rev-vdW-DF2 states of a free atom in the DFT code (1 atoms): 41 s on 8 vCPUs (AMD EPYC).", "RPBE single point of a clean slab, with the search for lower states, in the DFT code (8 atoms): 42 s on 16 vCPUs (AMD EPYC).", "RPBE states of a free atom in the DFT code (1 atoms): 24 s on 8 vCPUs (AMD EPYC)."]}